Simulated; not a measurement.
{"formula": "LaTeBr", "space_group": "Pnma", "property": "effective masses", "method": {"name": "r²SCAN+rVV10 without spin–orbit coupling or phonons, as the bare bands' conductivity masses, averaged over each edge's carriers at 300 K", "program": "The DFT code and BoltzTraP2 26.3.1", "known_error": "In our tests against HSE06 with spin–orbit coupling, r²SCAN's mean masses were 8% off for the electrons of 12 semiconductors and 13% off for the holes of nine, which were mostly too light."}, "notes": ["A carrier's mass is the harmonic mean over directions.", "The distance to the next band is the least at one k-point, among the states within 0.1 eV of the edge.", "Spin–orbit coupling on its heavy atoms can change the masses markedly.", "The remaining notes are on the crystal's structure and ground state.", "With spin–orbit coupling a gap in r²SCAN+rVV10 is usually too narrow, so it needn't be nearer the real one than the gap without."], "caution": "The crystal's structure or ground state is in some doubt; see the notes after the results.", "structure": {"cell": {"a": 8.146, "b": 4.596, "c": 9.696}, "sites": [["La", "4c", 0.2492, 0.25, 0.1346], ["Te", "4c", 0.4602, 0.25, 0.8314], ["Br", "4c", 0.3636, 0.25, 0.4402]], "relaxed_in": "r²SCAN+rVV10", "starting_structure": "a guess, made by putting other elements into another crystal's structure, and relaxing or resizing it with learned potentials"}, "values": {"electron_mass_mₑ": 0.56, "electron_masses_by_direction_mₑ": {"along b": 0.47, "along a": 0.56, "along c": 0.7}, "electron_density_of_states_mass_mₑ": 0.56, "effective_density_of_conduction_states_at_300_K_per_cm3": 1e+19, "conduction_bottom_at": "Γ", "distance_to_the_next_conduction_band_eV": 0.68, "hole_mass_mₑ": 0.7, "hole_masses_by_direction_mₑ": {"along c": 0.36, "along b": 1.0, "along a": 1.9}, "hole_density_of_states_mass_mₑ": 0.83, "effective_density_of_valence_states_at_300_K_per_cm3": 1.9e+19, "valence_top_at": "Γ", "distance_to_the_next_valence_band_eV": 0.17}, "ground_state": {"method": "r²SCAN+rVV10", "program": "dft", "energy_above_hull_meV_per_atom": 0, "magnetic_order": "none"}, "notes_on_the_results": {"notes": ["The remaining notes are on the crystal's structure and ground state.", "At its size, the gap in r²SCAN+rVV10 is typically 20 to 40% too narrow, by our tests, and can be under half the real one."]}, "run_times": {"this_property": ["r²SCAN+rVV10 single point with band energies, 6 runs (12 atoms, 45 k-points): from 6 s (bands at 36 k-points) to 32 s (bands at 180 k-points) on 16 vCPUs, summing to 1.7 min.", "BoltzTraP2, band interpolation and Boltzmann transport (12 atoms, 5 bands, 378 irreducible k-points): 7 s on 4 vCPUs (AMD EPYC).", "Together these used 28 vCPU-minutes."]}}